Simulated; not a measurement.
{"material": "amorphous Si₃₆Al₂₇La₂₀Y₁₇ oxide", "family": "silicate, aluminate and oxynitride glasses", "design": {"Al": 27, "Mg": 0, "Sr": 0, "La": 20, "Y": 17, "Sc": 0, "Ta": 0, "Ti": 0, "nitrogen": 0}, "nominal_atomic_percent": {"Si": 13.43, "Al": 10.07, "La": 7.46, "Y": 6.34, "O": 62.69}, "method": "One small cell of this glass, which a learned potential quenched from the melt. r²SCAN in the DFT code relaxed the atoms without spin, in a cell whose volume the potential had set, and HSE06 was run on the result. A gap lies between a cell's highest filled and lowest empty levels at Γ, so tail and defect states count. The formation energy is from the elements' crystals and O₂ and N₂ molecules, with no correction. The quench is many orders of magnitude faster than any real melt's, and the glass has no hydrogen or pores, so a deposited film may be denser or lighter. This composition may crystallise or unmix when it is really melted.", "check_against_measurements": "None of these values has been checked against measurements.", "atoms_in_the_cell": {"Al": 8, "La": 7, "O": 52, "Si": 11, "Y": 5}, "shows_crystalline_order": false, "formation_energy_ev_per_atom": -3.322, "r2scan_gap_ev": 4.582, "hse06_gap_ev": 5.683, "relaxation": {"converged": true, "steps": 10, "energy_change_ev": -0.161, "largest_force_left_ev_per_angstrom": 0.035}, "structure_from_the_learned_potential": {"cubic_cell_side_angstrom": 10.501, "positions_angstrom": {"Al": [[1.12, 8.157, 2.408], [5.844, 3.329, 7.726], [5.998, 2.691, 4.522], [4.319, 0.222, 4.425], [8.822, 3.337, 0.934], [9.439, 9.674, 4.175], [6.211, 2.182, 0.075], [1.619, 0.52, 3.475]], "La": [[2.686, 0.984, 10.274], [0.989, 0.238, 6.634], [3.44, 3.366, 2.348], [6.468, 8.532, 2.377], [9.356, 8.814, 9.533], [9.933, 5.837, 3.849], [2.576, 7.957, 9.066]], "O": [[4.457, 1.946, 4.063], [4.721, 9.306, 3.494], [9.032, 2.101, 2.12], [10.27, 7.364, 1.547], [8.015, 7.871, 7.277], [4.143, 3.451, 7.508], [7.115, 3.705, 0.505], [8.861, 0.44, 8.875], [5.644, 6.888, 4.46], [0.834, 1.421, 8.643], [5.899, 9.718, 8.132], [4.284, 8.278, 6.574], [9.253, 8.052, 4.861], [0.91, 1.678, 4.606], [7.524, 6.261, 2.75], [8.322, 10.063, 2.872], [6.614, 2.805, 6.198], [9.916, 6.145, 6.47], [4.289, 9.277, 10.139], [9.237, 0.062, 5.666], [5.26, 0.202, 5.958], [2.629, 10.283, 4.759], [9.661, 4.791, 1.5], [3.688, 5.712, 6.15], [9.935, 3.823, 5.085], [3.18, 10.273, 7.802], [7.121, 1.569, 3.857], [1.097, 9.256, 9.931], [1.351, 7.241, 3.878], [3.567, 5.808, 2.782], [5.859, 4.232, 3.682], [6.864, 0.947, 1.196], [0.086, 8.568, 7.292], [5.46, 7.254, 8.904], [0.791, 5.843, 10.135], [8.73, 6.425, 10.11], [7.014, 8.697, 10.431], [2.319, 1.179, 2.055], [1.478, 4.057, 3.527], [6.658, 4.903, 8.055], [5.241, 6.928, 1.14], [6.384, 2.058, 8.801], [9.551, 2.935, 9.93], [3.283, 5.777, 0.067], [0.467, 9.694, 3.142], [1.893, 3.602, 6.142], [9.204, 2.374, 7.378], [4.523, 2.299, 0.476], [2.081, 3.422, 0.079], [2.297, 5.098, 8.303], [7.523, 5.474, 5.29], [2.623, 7.906, 1.476]], "Si": [[9.975, 6.067, 0.576], [3.673, 6.651, 1.433], [5.688, 8.78, 9.51], [9.44, 7.692, 6.482], [9.766, 1.825, 8.815], [7.831, 1.116, 2.498], [2.077, 4.841, 9.902], [0.939, 3.293, 4.824], [6.601, 5.66, 3.945], [3.033, 4.467, 6.948], [4.567, 9.792, 7.112]], "Y": [[3.446, 7.349, 4.579], [7.533, 0.8, 6.968], [8.667, 4.38, 6.784], [6.049, 6.763, 6.78], [6.64, 5.797, 10.238]]}}, "structure_relaxed_by_dft": {"cubic_cell_side_angstrom": 10.501, "positions_angstrom": {"Al": [[1.139, 8.157, 2.331], [5.82, 3.325, 7.721], [6.059, 2.706, 4.521], [4.304, 0.244, 4.409], [8.851, 3.355, 0.898], [9.467, 9.673, 4.165], [6.203, 2.2, 0.096], [1.595, 0.529, 3.43]], "La": [[2.723, 1.026, 10.27], [1.002, 0.4, 6.616], [3.456, 3.373, 2.386], [6.422, 8.546, 2.386], [9.334, 8.864, 9.543], [9.977, 5.854, 3.859], [2.497, 8.018, 9.076]], "O": [[4.525, 1.961, 4.053], [4.695, 9.317, 3.487], [9.078, 2.036, 1.992], [10.241, 7.382, 1.526], [8.13, 7.924, 7.302], [4.118, 3.389, 7.466], [7.126, 3.713, 0.53], [8.865, 0.493, 8.882], [5.641, 6.864, 4.526], [0.852, 1.446, 8.727], [5.898, 9.7, 8.114], [4.299, 8.234, 6.571], [9.357, 8.056, 4.887], [0.737, 1.661, 4.471], [7.556, 6.314, 2.83], [8.313, 10.053, 2.882], [6.649, 2.82, 6.215], [9.993, 6.154, 6.514], [4.282, 9.314, 10.121], [9.246, 0.043, 5.664], [5.252, 0.183, 5.945], [2.601, 10.412, 4.771], [9.673, 4.8, 1.508], [3.355, 5.558, 6.095], [9.875, 3.841, 5.077], [3.175, 10.243, 7.779], [7.24, 1.632, 3.876], [1.069, 9.303, 10.001], [1.392, 7.247, 3.795], [3.574, 5.806, 2.741], [5.919, 4.262, 3.712], [6.799, 0.969, 1.255], [0.189, 8.594, 7.331], [5.511, 7.266, 8.915], [0.795, 5.882, 10.152], [8.722, 6.42, 10.099], [7.002, 8.783, 10.44], [2.394, 1.166, 2.062], [1.486, 4.108, 3.628], [6.634, 4.906, 8.062], [5.233, 6.92, 1.104], [6.386, 2.081, 8.814], [9.493, 3.056, 9.812], [3.309, 5.705, 0.007], [0.479, 9.683, 3.097], [1.786, 3.305, 6.191], [9.316, 2.329, 7.305], [4.514, 2.397, 0.451], [1.971, 3.433, 0.232], [2.148, 4.851, 8.329], [7.559, 5.524, 5.372], [2.593, 7.838, 1.341]], "Si": [[9.963, 6.076, 0.575], [3.667, 6.608, 1.368], [5.681, 8.794, 9.517], [9.56, 7.713, 6.507], [9.788, 1.863, 8.801], [7.855, 1.112, 2.484], [2.027, 4.79, 9.944], [0.853, 3.243, 4.806], [6.649, 5.68, 4.011], [2.883, 4.288, 6.959], [4.564, 9.761, 7.086]], "Y": [[3.416, 7.164, 4.619], [7.57, 0.827, 6.941], [8.715, 4.388, 6.85], [6.186, 6.859, 6.814], [6.632, 5.764, 10.237]]}}, "run_times": ["a learned potential's quench at 7 K/ps in LAMMPS, 4 melts to a run, 4 runs (402 atoms): 3,699 to 3,747 s each on 4 vCPUs (AMD EPYC).", "a learned potential's quench of 6 small cells in LAMMPS (83 atoms): 242 s on 4 vCPUs (AMD EPYC).", "r²SCAN relaxation, 6 runs (78 to 83 atoms): 34 to 95 s each on 16 vCPUs (AMD EPYC, Intel Xeon).", "r²SCAN single point, 6 runs (78 to 83 atoms): 6 to 26 s each on 16 vCPUs (AMD EPYC, Intel Xeon).", "HSE06 single point, 6 runs (78 to 83 atoms): 15 to 66 s each on 16 vCPUs (AMD EPYC, Intel Xeon)."]}